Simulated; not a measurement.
{"material": "P6₃/mmc BN(0001) on Pbcm CaNb₂O₄(011)", "family": "junctions of semiconductors and insulators", "design": {"substrate": "CaNb2O4", "film": "BN", "fit": 1}, "method": "One abrupt interface between two stoichiometric slabs in vacuum, at 0 K, with the film strained to the substrate. Indices are on the axes of each space group's standard setting. Each crystal was relaxed beforehand in r²SCAN+rVV10 in VASP. The learned potential PET-MAD ranked its faces and endings, and with D3 chose the arrangement, and but for magnetic metals and some other magnets set the film's thinning and inner displacements and each slab's far face, which DFT holds as they are. r²SCAN+rVV10 in our DFT code (PAW, 480 eV, dipole correction) relaxed up to 6 Å on each side of the interface, and the same atoms of each slab alone, for up to three pairs of endings. The values are those of the pair with the highest work of separation less the cost of its two cuts, which is the potential's less what the bare slabs gain in DFT. Band edges are those of the unstrained bulk crystals in HSE06, plus any spin–orbit shift from r²SCAN in VASP, lined up by the atoms' potentials in each slab's middle, and followed to the interface along any field there.", "check_against_measurements": {"summary": "The valence offsets were compared with published measurements on 103 pairs, whatever face was measured, and the conduction offsets on 40, many of them derived from measured gaps. They were 0.91 and 0.93 eV off (root mean square). Half of the valence offsets were within 0.38 eV, but 19 missed by over 1 eV, and the worst by 3.9 eV. Sorted afterwards, those with a face that is said to be made neutral by a partly filled plane, or with a warning of a field, did no better than predicting no change, and those with a gap of over 6 eV were about 1.2 eV off. The work and the dipole are unchecked. About a fifth of the library was added after this comparison: most of its magnets, ordered alloys and semimetals, every crystal of over 24 atoms, and those with Pr, Nd or a noble gas.", "properties": {"valence offset": {"bar": "missed, with a mean error in a change of 0.92 eV, against a bar of 0.35 and 1.76 for predicting no change", "least_change_taken_as_resolved": "0.95 eV"}, "conduction offset": {"bar": "missed, with a mean error in a change of 0.70 eV, against a bar of 0.35 and 1.42 for predicting no change", "least_change_taken_as_resolved": "0.95 eV"}}}, "warnings": ["Only those faces of CaNb₂O₄ that have small cells were tried, so it may have one of lower energy.", "Nothing tests how far the two crystals would react in time, or whether this interface could be grown. Other faces, endings or oxygen contents can give very different values."], "caution": "Some of these results are doubtful; see the notes after them.", "substrate": {"formula": "CaNb2O4", "space_group": "Pbcm", "lattice_lengths_A": [5.048, 11.88, 5.831], "face": "(011)", "cells_in_the_ending": 1, "outer_planes_before_relaxing": "Nb, O₄ at 0.6 Å, Ca₂Nb₂ at 1.3 Å, O₄ at 2.0 Å (the cut goes through a plane of Nb₂, and leaves it partly filled, with Nb)", "on_the_relaxed_bare_face": "each element's outermost atom lies at a depth of 0.0 Å for Nb, 0.3 Å for O and 1.0 Å for Ca", "hse06_gap_eV": 2.09, "r2scan_rvv10_gap_without_spin_orbit_coupling_eV": 1.5, "spin_orbit_coupling_included": true, "bare_ionisation_energy_eV": 3.62, "bare_electron_affinity_eV": 1.53}, "film": {"formula": "BN", "space_group": "P6_3/mmc", "lattice_lengths_A": [2.502, 2.502, 6.471], "face": "(0001)", "cells_in_the_ending": 1, "outer_planes_before_relaxing": "BN, BN at 3.2 Å", "on_the_relaxed_bare_face": "each element's outermost atom lies at a depth of 0.0 Å for N and 0.0 Å for B", "note": "The lattice lengths are the unstrained crystal's, and the bare levels the strained film's.", "hse06_gap_eV": 5.52, "r2scan_rvv10_gap_without_spin_orbit_coupling_eV": 4.72, "spin_orbit_coupling_included": false, "bare_ionisation_energy_eV": 6.8, "bare_electron_affinity_eV": 1.29}, "fit": "12 cells of BN(0001) on 1 of CaNb₂O₄(011), with [11-20] along [100], in 66.8 Å² and 270 atoms; the film is strained by +1.8% and +0.9% in the plane and +0.5% along its normal", "values": {"valence_offset_eV": -3.38, "conduction_offset_eV": 0.05, "work_of_separation_J_per_m2": 0.63, "shortest_distance_across_A": 2.46, "interface_dipole_eV": -0.19, "alignment": "between types I and II, as the two conduction edges are nearly level"}, "standard_errors": {}, "definitions": {"valence_offset_eV": "The film's valence edge less the substrate's.", "conduction_offset_eV": "The film's conduction edge less the substrate's.", "work_of_separation_J_per_m2": "The energy to part the interface into two relaxed slabs, with the film still strained.", "shortest_distance_across_A": "The shortest distance between an atom of the substrate and one of the film.", "interface_dipole_eV": "How far joining raises the film's levels against the substrate's, from where a common vacuum level puts them."}, "search": ["the learned potential PET-MAD, with D3's dispersion, relaxed 48 placings of 3 pairs of endings, and has a work of separation of 0.64 J/m² for this one", "CaNb₂O₄ ends, before relaxing and in one cell of its face, in Nb, O₄ at 0.6 Å, Ca₂Nb₂ at 1.3 Å, O₄ at 2.0 Å (the cut goes through a plane of Nb₂, and leaves it partly filled, with Nb)", "BN ends, before relaxing and in one cell of its face, in BN, BN at 3.2 Å"], "other_endings": ["in the same DFT with CaNb₂O₄ ending in Nb, O₄ at 0.7 Å, Ca₂Nb₂ at 1.3 Å, O₄ at 2.0 Å (the cut goes through a plane of Nb₂, and leaves it partly filled, with Nb), which ranks 0.13 J/m² behind: valence offset −3.41 eV, conduction offset +0.01 eV, dipole −0.38 eV and work of separation 0.59 J/m², with a bare ionisation energy of 3.77 eV for CaNb₂O₄ and N–Nb nearest across (its joined cell's furthest atom, of O, moved 0.48 Å; less sure, for a field in a slab, next to no gap in the joined cell and states deep in a bare slab's gap)", "in the same DFT with CaNb₂O₄ ending in O, Nb at 0.6 Å, O₃ at 1.2 Å, Ca₂Nb₂ at 1.9 Å (the cut goes through a plane of O₄, and leaves it partly filled, with O), which ranks 0.18 J/m² behind: valence offset −2.71 eV, conduction offset +0.71 eV, dipole +0.16 eV and work of separation 0.47 J/m², with a bare ionisation energy of 3.93 eV for CaNb₂O₄ and B–O nearest across (its joined cell's furthest atom, of B, moved 0.38 Å; less sure, for next to no gap in the joined cell and states deep in a bare slab's gap)"], "bonding": "shortest distance across 2.46 Å (B–Nb, the film's atom first); contacts within 1.17 times their covalent radii and 0.7 Å of both atoms' shortest: B–Nb 4.5 per nm² at 2.46–2.63 Å, N–Nb 4.5 per nm² at 2.48–2.63 Å", "structure": {"cell_A": [[5.048, 0.0, 0.0], [0.0, 13.233, 0.0], [0.0, 0.0, 56.0]], "symbols": "Nb O O O O Ca Nb Nb Ca O O O O Nb Nb O O O O Ca Nb Nb Ca O O O O Nb Nb O O O O Ca Nb Nb Ca O O O O Nb Nb O O O O Ca Nb Nb Ca O O O O Nb Nb O O O O Ca Nb Nb Ca O O O O Nb Nb O O O O Ca Nb Nb Ca O O O O Nb Nb O O O O Ca Nb Nb Ca O O O O Nb Nb O O O O Ca Nb Nb Ca O O O O Nb Nb O O O O Ca Nb Nb Ca O O O O Nb B N B N B N B N B N B N B N B N B N B N B N B N B N B N B N B N B N B N B N B N B N B N B N B N B N B N B N B N B N B N B N B N B N B N B N B N B N B N B N B N B N B N B N B N B N B N B N B N B N B N B N B N B N B N B N B N B N B N B N B N B N B N B N B N B N B N B N B N B N B N B N B N", "substrate_atoms": 126, "positions_from_the_learned_potential_A": [[1.05, 8.27, 6.94], [2.4, 2.61, 7.29], [2.55, 9.47, 7.19], [4.96, 6.6, 7.41], [0.09, 13.2, 7.6], [4.15, 11.05, 7.91], [3.31, 7.69, 8.13], [1.6, 1.14, 8.11], [3.92, 4.11, 8.08], [0.07, 2.28, 8.81], [0.01, 8.86, 8.65], [2.51, 5.84, 8.77], [2.62, 12.65, 8.69], [0.8, 6.94, 9.36], [4.29, 0.46, 9.45], [2.46, 8.12, 9.96], [2.59, 1.58, 9.93], [0.04, 11.79, 10.04], [5.01, 5.13, 10.1], [0.99, 3.0, 10.75], [1.75, 12.97, 10.67], [3.32, 6.33, 10.69], [0.95, 9.71, 10.71], [5.02, 7.54, 11.25], [0.05, 0.9, 11.34], [2.57, 11.14, 11.39], [2.48, 4.55, 11.43], [4.24, 12.26, 11.97], [0.81, 5.73, 12.01], [2.59, 0.2, 12.55], [2.49, 6.86, 12.57], [5.01, 3.86, 12.69], [0.04, 10.45, 12.74], [4.08, 8.31, 13.28], [3.31, 5.04, 13.3], [1.74, 11.66, 13.3], [4.08, 1.77, 13.32], [0.04, 12.87, 13.87], [5.01, 6.23, 13.91], [2.49, 3.22, 14.03], [2.59, 9.88, 14.05], [0.8, 4.36, 14.59], [4.24, 11.06, 14.63], [2.46, 5.54, 15.17], [2.56, 12.19, 15.19], [0.04, 9.19, 15.31], [5.01, 2.55, 15.36], [0.97, 0.41, 15.9], [1.74, 10.37, 15.92], [3.31, 3.76, 15.92], [0.97, 7.1, 15.94], [5.01, 4.97, 16.48], [0.04, 11.56, 16.53], [2.56, 8.56, 16.65], [2.46, 1.98, 16.67], [4.24, 9.69, 17.21], [0.8, 3.15, 17.25], [2.59, 10.87, 17.79], [2.49, 4.29, 17.8], [5.01, 1.29, 17.93], [0.04, 7.88, 17.97], [4.08, 5.74, 18.52], [3.31, 2.47, 18.54], [1.74, 9.09, 18.54], [4.08, 12.44, 18.56], [0.04, 10.3, 19.1], [5.01, 3.66, 19.15], [2.49, 0.66, 19.27], [2.59, 7.31, 19.29], [0.8, 1.79, 19.83], [4.24, 8.49, 19.87], [2.46, 2.97, 20.4], [2.56, 9.62, 20.42], [0.04, 6.62, 20.54], [5.01, 13.21, 20.59], [0.97, 11.07, 21.14], [1.74, 7.8, 21.15], [3.31, 1.19, 21.15], [0.97, 4.53, 21.17], [5.01, 2.4, 21.72], [0.04, 8.99, 21.77], [2.56, 5.99, 21.89], [2.46, 12.64, 21.9], [4.24, 7.12, 22.44], [0.8, 0.59, 22.48], [2.59, 8.3, 23.02], [2.49, 1.72, 23.04], [5.01, 11.95, 23.16], [0.04, 5.31, 23.21], [4.08, 3.17, 23.75], [3.31, 13.14, 23.77], [1.74, 6.52, 23.77], [4.08, 9.87, 23.79], [0.04, 7.73, 24.33], [5.01, 1.09, 24.38], [2.49, 11.32, 24.5], [2.59, 4.74, 24.52], [0.81, 12.44, 25.06], [4.24, 5.92, 25.11], [2.48, 0.38, 25.63], [2.56, 7.04, 25.68], [0.05, 4.04, 25.73], [5.03, 10.63, 25.81], [0.95, 8.46, 26.42], [1.74, 5.2, 26.4], [3.34, 11.85, 26.38], [0.99, 1.94, 26.33], [5.02, 13.04, 26.97], [0.02, 6.38, 27.04], [2.59, 3.38, 27.11], [2.48, 10.06, 27.1], [4.28, 4.48, 27.62], [0.82, 11.22, 27.73], [2.61, 5.52, 28.37], [2.53, 12.34, 28.28], [5.03, 9.32, 28.42], [0.06, 2.66, 28.24], [3.98, 0.77, 29.05], [3.34, 10.5, 28.93], [1.59, 3.81, 28.95], [4.07, 7.18, 29.19], [0.07, 4.97, 29.45], [4.96, 11.62, 29.57], [2.5, 8.82, 29.69], [2.44, 2.36, 29.7], [0.94, 9.92, 30.31], [0.99, 3.96, 49.06], [4.78, 4.69, 49.06], [4.77, 4.69, 45.71], [0.98, 3.96, 45.71], [0.98, 3.95, 42.32], [4.77, 4.69, 42.32], [4.77, 4.69, 39.07], [0.98, 3.95, 39.07], [0.96, 3.95, 35.7], [4.75, 4.69, 35.69], [4.74, 4.67, 32.36], [0.96, 3.94, 32.37], [2.25, 1.75, 49.06], [0.99, 2.49, 49.06], [0.98, 2.49, 45.71], [2.24, 1.75, 45.71], [2.24, 1.75, 42.32], [0.98, 2.49, 42.32], [0.98, 2.49, 39.07], [2.24, 1.75, 39.07], [2.23, 1.75, 35.7], [0.96, 2.48, 35.7], [0.96, 2.48, 32.41], [2.22, 1.74, 32.48], [3.52, 3.96, 49.06], [2.25, 4.69, 49.06], [2.24, 4.69, 45.71], [3.5, 3.96, 45.71], [3.5, 3.95, 42.32], [2.24, 4.69, 42.32], [2.24, 4.69, 39.07], [3.5, 3.95, 39.07], [3.49, 3.95, 35.7], [2.22, 4.69, 35.69], [2.22, 4.68, 32.4], [3.48, 3.95, 32.4], [4.78, 1.75, 49.06], [3.52, 2.49, 49.06], [3.5, 2.49, 45.71], [4.77, 1.75, 45.71], [4.77, 1.75, 42.32], [3.5, 2.49, 42.32], [3.5, 2.49, 39.07], [4.77, 1.75, 39.07], [4.75, 1.75, 35.7], [3.49, 2.48, 35.7], [3.47, 2.48, 32.41], [4.74, 1.74, 32.35], [0.99, 12.78, 49.06], [4.78, 0.28, 49.06], [4.77, 0.28, 45.71], [0.98, 12.78, 45.71], [0.98, 12.78, 42.32], [4.77, 0.28, 42.32], [4.77, 0.28, 39.07], [0.98, 12.78, 39.07], [0.96, 12.78, 35.69], [4.75, 0.28, 35.69], [4.74, 0.28, 32.39], [0.95, 12.79, 32.43], [2.25, 10.57, 49.06], [0.99, 11.31, 49.06], [0.98, 11.31, 45.71], [2.24, 10.57, 45.71], [2.24, 10.57, 42.32], [0.98, 11.31, 42.32], [0.98, 11.31, 39.07], [2.24, 10.57, 39.07], [2.22, 10.57, 35.69], [0.96, 11.31, 35.69], [0.96, 11.33, 32.36], [2.21, 10.56, 32.36], [3.52, 12.78, 49.06], [2.25, 0.28, 49.06], [2.24, 0.28, 45.71], [3.5, 12.78, 45.71], [3.5, 12.78, 42.32], [2.24, 0.28, 42.32], [2.24, 0.28, 39.07], [3.5, 12.78, 39.07], [3.49, 12.78, 35.69], [2.22, 0.28, 35.69], [2.21, 0.29, 32.42], [3.47, 12.77, 32.33], [4.78, 10.57, 49.06], [3.52, 11.31, 49.06], [3.5, 11.31, 45.71], [4.77, 10.57, 45.71], [4.77, 10.57, 42.32], [3.5, 11.31, 42.32], [3.5, 11.31, 39.07], [4.77, 10.57, 39.07], [4.75, 10.57, 35.69], [3.49, 11.31, 35.68], [3.47, 11.31, 32.3], [4.75, 10.56, 32.33], [0.99, 8.37, 49.06], [4.78, 9.1, 49.06], [4.77, 9.1, 45.71], [0.98, 8.37, 45.71], [0.98, 8.37, 42.32], [4.77, 9.1, 42.32], [4.77, 9.1, 39.07], [0.98, 8.36, 39.07], [0.96, 8.36, 35.69], [4.75, 9.1, 35.68], [4.73, 9.08, 32.37], [0.96, 8.36, 32.35], [2.25, 6.16, 49.06], [0.99, 6.9, 49.06], [0.98, 6.9, 45.71], [2.24, 6.16, 45.71], [2.24, 6.16, 42.32], [0.98, 6.9, 42.32], [0.98, 6.9, 39.07], [2.24, 6.16, 39.07], [2.22, 6.16, 35.69], [0.96, 6.9, 35.68], [0.96, 6.87, 32.37], [2.22, 6.15, 32.38], [3.52, 8.37, 49.06], [2.25, 9.1, 49.06], [2.24, 9.1, 45.71], [3.5, 8.37, 45.71], [3.5, 8.37, 42.32], [2.24, 9.1, 42.32], [2.24, 9.1, 39.07], [3.5, 8.36, 39.07], [3.49, 8.36, 35.69], [2.22, 9.1, 35.69], [2.23, 9.08, 32.42], [3.48, 8.35, 32.47], [4.78, 6.16, 49.06], [3.52, 6.9, 49.06], [3.5, 6.9, 45.71], [4.77, 6.16, 45.71], [4.77, 6.16, 42.32], [3.5, 6.9, 42.32], [3.5, 6.9, 39.07], [4.77, 6.16, 39.07], [4.75, 6.16, 35.69], [3.49, 6.9, 35.68], [3.48, 6.88, 32.43], [4.74, 6.15, 32.35]], "relaxed_positions_A": [[1.05, 8.27, 6.94], [2.4, 2.61, 7.29], [2.55, 9.47, 7.19], [4.96, 6.6, 7.41], [0.09, 13.2, 7.6], [4.15, 11.05, 7.91], [3.31, 7.69, 8.13], [1.6, 1.14, 8.11], [3.92, 4.11, 8.08], [0.07, 2.28, 8.81], [0.01, 8.86, 8.65], [2.51, 5.84, 8.77], [2.62, 12.65, 8.69], [0.8, 6.94, 9.36], [4.29, 0.46, 9.45], [2.46, 8.12, 9.96], [2.59, 1.58, 9.93], [0.04, 11.79, 10.04], [5.01, 5.13, 10.1], [0.99, 3.0, 10.75], [1.75, 12.97, 10.67], [3.32, 6.33, 10.69], [0.95, 9.71, 10.71], [5.02, 7.54, 11.25], [0.05, 0.9, 11.34], [2.57, 11.14, 11.39], [2.48, 4.55, 11.43], [4.24, 12.26, 11.97], [0.81, 5.73, 12.01], [2.59, 0.2, 12.55], [2.49, 6.86, 12.57], [5.01, 3.86, 12.69], [0.04, 10.45, 12.74], [4.08, 8.31, 13.28], [3.31, 5.04, 13.3], [1.74, 11.66, 13.3], [4.08, 1.77, 13.32], [0.04, 12.87, 13.87], [5.01, 6.23, 13.91], [2.49, 3.22, 14.03], [2.59, 9.88, 14.05], [0.8, 4.36, 14.59], [4.24, 11.06, 14.63], [2.46, 5.54, 15.17], [2.56, 12.19, 15.19], [0.04, 9.19, 15.31], [5.01, 2.55, 15.36], [0.97, 0.41, 15.9], [1.74, 10.37, 15.92], [3.31, 3.76, 15.92], [0.97, 7.1, 15.94], [5.01, 4.97, 16.48], [0.04, 11.56, 16.53], [2.56, 8.56, 16.65], [2.46, 1.98, 16.67], [4.24, 9.69, 17.21], [0.8, 3.15, 17.25], [2.59, 10.87, 17.79], [2.49, 4.29, 17.8], [5.01, 1.29, 17.93], [0.04, 7.88, 17.97], [4.08, 5.74, 18.52], [3.31, 2.47, 18.54], [1.74, 9.09, 18.54], [4.08, 12.44, 18.56], [0.04, 10.3, 19.1], [5.01, 3.66, 19.15], [2.49, 0.66, 19.27], [2.59, 7.31, 19.29], [0.8, 1.79, 19.83], [4.24, 8.49, 19.87], [2.46, 2.97, 20.4], [2.56, 9.62, 20.42], [0.04, 6.62, 20.54], [5.01, 13.21, 20.59], [0.97, 11.07, 21.14], [1.74, 7.8, 21.15], [3.31, 1.19, 21.15], [0.97, 4.53, 21.17], [5.01, 2.4, 21.72], [0.04, 8.99, 21.77], [2.56, 5.99, 21.89], [2.46, 12.64, 21.9], [4.24, 7.12, 22.44], [0.8, 0.59, 22.48], [2.59, 8.3, 23.02], [2.49, 1.72, 23.04], [5.01, 11.95, 23.16], [0.04, 5.31, 23.21], [4.08, 3.17, 23.75], [3.31, 13.14, 23.77], [1.74, 6.52, 23.77], [4.08, 9.87, 23.79], [0.04, 7.73, 24.33], [5.01, 1.09, 24.38], [2.49, 11.32, 24.5], [2.59, 4.74, 24.52], [0.81, 12.45, 25.06], [4.24, 5.92, 25.1], [2.47, 0.4, 25.63], [2.55, 7.05, 25.67], [0.04, 4.06, 25.75], [5.02, 10.64, 25.82], [0.95, 8.5, 26.4], [1.74, 5.23, 26.4], [3.33, 11.86, 26.38], [0.99, 1.95, 26.32], [5.02, 13.07, 26.96], [0.03, 6.4, 27.02], [2.56, 3.39, 27.13], [2.47, 10.08, 27.11], [4.28, 4.5, 27.65], [0.81, 11.25, 27.73], [2.62, 5.57, 28.37], [2.53, 12.39, 28.28], [5.04, 9.36, 28.41], [0.1, 2.7, 28.25], [4.0, 0.77, 29.03], [3.34, 10.54, 28.94], [1.61, 3.82, 28.97], [4.12, 7.24, 29.16], [0.05, 5.0, 29.45], [4.93, 11.71, 29.57], [2.54, 8.82, 29.71], [2.52, 2.39, 29.75], [0.97, 9.93, 30.29], [0.97, 3.93, 48.91], [4.76, 4.67, 48.91], [4.74, 4.67, 45.56], [0.96, 3.93, 45.56], [0.96, 3.93, 42.17], [4.74, 4.67, 42.17], [4.74, 4.67, 38.92], [0.96, 3.93, 38.92], [0.95, 3.93, 35.64], [4.73, 4.67, 35.64], [4.68, 4.63, 32.33], [0.9, 3.9, 32.34], [2.23, 1.73, 48.91], [0.97, 2.46, 48.91], [0.96, 2.46, 45.56], [2.22, 1.72, 45.56], [2.22, 1.72, 42.17], [0.96, 2.46, 42.17], [0.96, 2.46, 38.92], [2.22, 1.72, 38.92], [2.21, 1.73, 35.64], [0.95, 2.47, 35.64], [0.9, 2.43, 32.38], [2.16, 1.7, 32.48], [3.49, 3.93, 48.91], [2.23, 4.67, 48.91], [2.22, 4.67, 45.56], [3.48, 3.93, 45.56], [3.48, 3.93, 42.17], [2.22, 4.67, 42.17], [2.22, 4.67, 38.92], [3.48, 3.93, 38.92], [3.47, 3.93, 35.64], [2.21, 4.67, 35.63], [2.16, 4.63, 32.37], [3.42, 3.91, 32.38], [4.76, 1.73, 48.91], [3.49, 2.46, 48.91], [3.48, 2.46, 45.56], [4.74, 1.72, 45.56], [4.74, 1.72, 42.17], [3.48, 2.46, 42.17], [3.48, 2.46, 38.92], [4.74, 1.72, 38.92], [4.73, 1.73, 35.64], [3.47, 2.47, 35.64], [3.41, 2.44, 32.37], [4.68, 1.7, 32.34], [0.97, 12.75, 48.91], [4.76, 0.26, 48.91], [4.74, 0.26, 45.56], [0.96, 12.75, 45.56], [0.96, 12.75, 42.17], [4.74, 0.25, 42.17], [4.74, 0.25, 38.92], [0.96, 12.75, 38.92], [0.94, 12.76, 35.63], [4.73, 0.26, 35.64], [4.69, 0.23, 32.39], [0.9, 12.75, 32.43], [2.23, 10.55, 48.91], [0.97, 11.28, 48.91], [0.96, 11.28, 45.56], [2.22, 10.55, 45.56], [2.22, 10.55, 42.17], [0.96, 11.28, 42.17], [0.96, 11.28, 38.92], [2.22, 10.54, 38.92], [2.21, 10.55, 35.63], [0.95, 11.29, 35.63], [0.9, 11.29, 32.34], [2.16, 10.5, 32.38], [3.49, 12.75, 48.91], [2.23, 0.26, 48.91], [2.22, 0.26, 45.56], [3.48, 12.75, 45.56], [3.48, 12.75, 42.17], [2.22, 0.25, 42.17], [2.22, 0.25, 38.92], [3.48, 12.75, 38.92], [3.47, 12.76, 35.63], [2.21, 0.26, 35.64], [2.16, 0.24, 32.43], [3.42, 12.73, 32.36], [4.76, 10.55, 48.91], [3.49, 11.28, 48.91], [3.48, 11.28, 45.56], [4.74, 10.55, 45.56], [4.74, 10.55, 42.17], [3.48, 11.28, 42.17], [3.48, 11.28, 38.92], [4.74, 10.54, 38.92], [4.73, 10.55, 35.63], [3.47, 11.29, 35.63], [3.42, 11.26, 32.32], [4.7, 10.52, 32.35], [0.97, 8.34, 48.91], [4.76, 9.08, 48.91], [4.74, 9.08, 45.56], [0.96, 8.34, 45.56], [0.96, 8.34, 42.17], [4.74, 9.08, 42.17], [4.74, 9.08, 38.92], [0.96, 8.34, 38.92], [0.95, 8.35, 35.64], [4.73, 9.08, 35.63], [4.66, 9.03, 32.36], [0.9, 8.31, 32.36], [2.23, 6.14, 48.91], [0.97, 6.87, 48.91], [0.96, 6.87, 45.56], [2.22, 6.14, 45.56], [2.22, 6.13, 42.17], [0.96, 6.87, 42.17], [0.96, 6.87, 38.92], [2.22, 6.13, 38.92], [2.21, 6.14, 35.63], [0.95, 6.88, 35.63], [0.9, 6.83, 32.36], [2.16, 6.1, 32.38], [3.49, 8.34, 48.91], [2.23, 9.08, 48.91], [2.22, 9.08, 45.56], [3.48, 8.34, 45.56], [3.48, 8.34, 42.17], [2.22, 9.08, 42.17], [2.22, 9.08, 38.92], [3.48, 8.34, 38.92], [3.47, 8.35, 35.63], [2.21, 9.08, 35.64], [2.17, 9.04, 32.43], [3.42, 8.3, 32.47], [4.76, 6.14, 48.91], [3.49, 6.87, 48.91], [3.48, 6.87, 45.56], [4.74, 6.14, 45.56], [4.74, 6.13, 42.17], [3.48, 6.87, 42.17], [3.48, 6.87, 38.92], [4.74, 6.13, 38.92], [4.73, 6.14, 35.64], [3.47, 6.88, 35.64], [3.42, 6.84, 32.43], [4.68, 6.11, 32.35]], "largest_force_eV_per_A": 0.046}, "notes_on_the_results": {"warnings": ["The slab of CaNb₂O₄ carries a field, by which its levels are put 0.22 eV higher at the interface than in its middle. The values are less sure for that.", "Alone, the slab of CaNb₂O₄ has states deep in its gap, as a face that isn't fully reconstructed does. Its bare levels, the dipole and the work may therefore be far from a real surface's, and so may the line-up where the crystals hardly bond.", "The joined cell has next to no gap in r²SCAN, so the offsets depend on how the states there are filled."]}, "run_times": ["structure search with the learned potential PET-MAD and D3 (270 atoms): 1,139 s on 16 vCPUs (AMD EPYC).", "r²SCAN+rVV10 potentials and edges of a bulk crystal in our DFT code, 2 runs (4 to 28 atoms): 3 to 12 s each on 16 vCPUs (AMD EPYC, Intel Xeon).", "HSE06 band edges of a bulk crystal in our DFT code (28 atoms): 9 s on 60 vCPUs (AMD EPYC).", "HSE06 band edges of a bulk crystal in our DFT code (4 atoms): 4 s on 16 vCPUs (AMD EPYC).", "r²SCAN+rVV10 relaxation of a slab in our DFT code, 7 runs (126 to 270 atoms): 73 to 2,022 s each on 16 vCPUs (AMD EPYC).", "r²SCAN+rVV10 single point of a slab in our DFT code, 7 runs (126 to 270 atoms): 112 to 375 s each on 16 vCPUs (AMD EPYC, Intel Xeon)."]}